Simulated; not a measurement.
{"material": "Pm-3m Sr₃SnO(111) on P-3m1 CaMg₂Sb₂(0001)", "family": "metals on semiconductors and insulators", "design": {"substrate": "CaMg2Sb2", "film": "Sr3SnO", "fit": 1}, "method": "One abrupt interface between two stoichiometric slabs in vacuum, at 0 K, with the film strained to the substrate. Indices are on the axes of each space group's standard setting. Each crystal was relaxed beforehand in r²SCAN+rVV10 in VASP. The learned potential PET-MAD ranked its faces and endings, and with D3 chose the arrangement, and but for magnetic metals and some other magnets set the film's thinning and inner displacements and each slab's far face, which DFT holds as they are. r²SCAN+rVV10 in our DFT code (PAW, 480 eV, dipole correction) relaxed up to 6 Å on each side of the interface, and the same atoms of each slab alone, for up to three pairs of endings. The values are those of the pair with the highest work of separation less the cost of its two cuts, which is the potential's less what the bare slabs gain in DFT. Band edges are those of the unstrained bulk crystals in HSE06, plus any spin–orbit shift from r²SCAN in VASP, lined up by the atoms' potentials in each slab's middle, and followed to the interface along any field there.", "check_against_measurements": {"summary": "The barriers were compared with published measurements on 249 pairs, whatever face was measured and with a pair's two barriers related by its measured gap, and were 0.45 eV off for electrons and 0.53 for holes (root mean square), with the largest misses on wide gaps. Their differences between two substrates under one metal beat predicting none, though for electrons only narrowly without the gaps of over 5 eV, but those between two metals on one substrate didn't: they were 0.44 eV off against 0.38, though 70% of those measured at 0.2 eV or more had the right sign. The works were compared with those of 62 pairs, mostly from liquid drops on ceramics or glass and then raised by 28% (the median by which the solid metals' calculated surface energies exceed their liquids' measured surface tensions), and were 0.76 J/m² too high on average, most of all on nitrides, SiC and diamond, and their differences were worse than predicting none (1.04 against 0.54 J/m²). The dipole is unchecked. Where two metals' barriers were calculated to differ by 0.65 eV or more, the measured difference was typically a third of that, so a ranking of metals is the calculation's, and may not hold in real contacts. The 25 electron barriers that were calculated at 0.6 eV or less, with 1.5 eV or more for holes, were 0.5 eV too low on average. About a fifth of the library was added after this comparison: most of its magnets, ordered alloys and semimetals, every crystal of over 24 atoms, and those with Pr, Nd or a noble gas. Eleven electron barriers with those metals, seven of them Cr's, were then 0.77 eV off, or 0.43 without Cr on BN, which was 2.2 eV too low. Three more were stopped unfinished.", "properties": {"electron barrier": {"bar": "missed, with an error in a change of substrate of 0.63 eV, against a bar of 0.40 and 1.31 for predicting no change", "least_change_taken_as_resolved": "0.65 eV"}, "hole barrier": {"bar": "missed, with an error in a change of substrate of 0.80 eV, against a bar of 0.40 and 1.71 for predicting no change", "least_change_taken_as_resolved": "0.8 eV"}}, "failed": {"a barrier's change between two metals on one substrate": "an error of 0.44 eV, against a bar of 0.40 and 0.38 for predicting no change", "work of separation": "an error in a change of 1.04 J/m², against a bar of 0.45 and 0.54 for predicting no change"}}, "known_limit": "Against measurements of liquid metals on crystals with a gap, this method's works of separation did worse than predicting no change. They are those of ideal, clean faces, and can be many times the measured ones, above all on diamond, SiC and nitrides.", "warnings": ["Nothing tests how far the two crystals would react in time, or whether this interface could be grown. Other faces, endings or oxygen contents can give very different values."], "caution": "Some of these results are doubtful; see the notes after them.", "substrate": {"formula": "CaMg2Sb2", "space_group": "P-3m1", "lattice_lengths_A": [4.652, 4.652, 7.538], "face": "(0001)", "cells_in_the_ending": 1, "outer_planes_before_relaxing": "Mg, Sb at 0.9 Å, Ca at 2.8 Å", "on_the_relaxed_bare_face": "each element's outermost atom lies at a depth of 0.0 Å for Mg, 0.6 Å for Sb and 2.6 Å for Ca", "hse06_gap_eV": 1.17, "r2scan_rvv10_gap_without_spin_orbit_coupling_eV": 1.15, "spin_orbit_coupling_included": true, "bare_ionisation_energy_eV": 3.88, "bare_electron_affinity_eV": 2.7}, "film": {"formula": "Sr3SnO", "space_group": "Pm-3m", "lattice_lengths_A": [5.131, 5.131, 5.131], "face": "(111)", "cells_in_the_ending": 1, "outer_planes_before_relaxing": "O, Sr₃Sn at 1.5 Å, O at 3.0 Å", "on_the_relaxed_bare_face": "each element's outermost atom lies at a depth of 0.0 Å for O, 0.4 Å for Sr and 1.1 Å for Sn", "note": "The lattice lengths are the unstrained crystal's, and the bare levels the strained film's.", "bare_work_function_eV": 3.54}, "fit": "3 cells of Sr₃SnO(111) on 7 of CaMg₂Sb₂(0001), with [1-21] along [5-4-10], in 131.2 Å² and 165 atoms; the film is strained by −2.1% and −2.1% in the plane and +1.0% along its normal", "values": {"electron_barrier_eV": 0.24, "hole_barrier_eV": 0.93, "work_of_separation_J_per_m2": 1.11, "shortest_distance_across_A": 1.92, "interface_dipole_eV": 0.6}, "standard_errors": {"electron_barrier_eV": 0.06, "hole_barrier_eV": 0.06, "interface_dipole_eV": 0.06}, "definitions": {"electron_barrier_eV": "The substrate's conduction edge less the Fermi level.", "hole_barrier_eV": "The Fermi level less the substrate's valence edge.", "work_of_separation_J_per_m2": "The energy to part the interface into two relaxed slabs, with the film still strained.", "shortest_distance_across_A": "The shortest distance between an atom of the substrate and one of the film.", "interface_dipole_eV": "How far joining raises the film's levels against the substrate's, from where a common vacuum level puts them.", "standard_errors": "Rough allowances for tied endings, a field in a slab, charge in r²SCAN's bands or a semimetal's gap on the k-mesh. They aren't statistical, and leave out the method's own error."}, "search": ["the learned potential PET-MAD, with D3's dispersion, relaxed 32 placings of 2 pairs of endings, and has a work of separation of 1.24 J/m² for this one", "CaMg₂Sb₂ ends, before relaxing and in one cell of its face, in Mg, Sb at 0.9 Å, Ca at 2.8 Å", "Sr₃SnO ends, before relaxing and in one cell of its face, in O, Sr₃Sn at 1.5 Å, O at 3.0 Å"], "other_endings": ["in the same DFT with Sr₃SnO ending in Sr₃Sn, O at 1.5 Å, Sr₃Sn at 3.0 Å, which ranks 0.14 J/m² behind: electron barrier 0.15 eV, hole barrier 1.03 eV, dipole +0.14 eV and work of separation 0.96 J/m², with a bare work function of 2.99 eV for Sr₃SnO and Sn–Mg nearest across (its joined cell's furthest atom, of Sb, moved 0.98 Å)"], "bonding": "shortest distance across 1.92 Å (O–Mg, the film's atom first); contacts within 1.17 times their covalent radii and 0.7 Å of both atoms' shortest: O–Mg 2.3 per nm² at 1.92–1.97 Å, Sn–Mg 2.3 per nm² at 2.81–3.13 Å, Sn–Sb 0.8 per nm² at 3.14 Å, Sr–Mg 3.8 per nm² at 3.38–3.65 Å, Sr–Sb 5.3 per nm² at 3.41–3.82 Å", "structure": {"cell_A": [[-2.326, 12.086, 0.0], [-9.304, -8.057, 0.0], [0.0, 0.0, 46.08]], "symbols": "Mg Sb Ca Sb Mg Mg Sb Ca Sb Mg Mg Sb Ca Sb Mg Mg Sb Ca Sb Mg Mg Sb Ca Sb Mg Mg Sb Ca Sb Mg Mg Sb Ca Sb Mg Mg Sb Ca Sb Mg Mg Sb Ca Sb Mg Mg Sb Ca Sb Mg Mg Sb Ca Sb Mg Mg Sb Ca Sb Mg Mg Sb Ca Sb Mg Mg Sb Ca Sb Mg Mg Sb Ca Sb Mg Mg Sb Ca Sb Mg Mg Sb Ca Sb Mg Mg Sb Ca Sb Mg Mg Sb Ca Sb Mg Mg Sb Ca Sb Mg Mg Sb Ca Sb Mg Sr Sr Sr Sn O Sr Sr Sr Sn O Sr Sr Sr Sn O Sr Sr Sr Sn O Sr Sr Sr Sn O Sr Sr Sr Sn O Sr Sr Sr Sn O Sr Sr Sr Sn O Sr Sr Sr Sn O Sr Sr Sr Sn O Sr Sr Sr Sn O Sr Sr Sr Sn O", "substrate_atoms": 105, "positions_from_the_learned_potential_A": [[-4.65, -2.68, 7.02], [-6.98, -1.34, 7.61], [-6.97, -4.03, 9.57], [-4.65, -2.69, 11.4], [-6.98, -1.34, 12.32], [-4.65, -2.69, 14.3], [-6.98, -1.34, 15.23], [-6.98, -4.03, 17.08], [-4.65, -2.69, 18.93], [-6.98, -1.34, 19.86], [-4.65, -2.69, 21.84], [-7.01, -1.35, 22.83], [-6.85, -4.13, 24.61], [-4.6, -2.6, 26.2], [-7.01, -1.85, 27.49], [-6.98, 1.35, 7.02], [-9.3, 2.69, 7.61], [-9.3, 0.0, 9.57], [-6.98, 1.34, 11.4], [-9.3, 2.69, 12.32], [-6.98, 1.34, 14.3], [-9.3, 2.69, 15.23], [-9.3, -0.0, 17.08], [-6.98, 1.34, 18.93], [-9.3, 2.69, 19.86], [-6.98, 1.34, 21.84], [-9.29, 2.67, 22.81], [-9.35, -0.16, 24.72], [-6.92, 1.21, 27.31], [-9.48, 2.56, 27.37], [-2.33, 1.35, 7.02], [-4.65, 2.69, 7.61], [-4.65, 0.0, 9.57], [-2.33, 1.34, 11.4], [-4.65, 2.69, 12.32], [-2.33, 1.34, 14.3], [-4.65, 2.69, 15.23], [-4.65, -0.0, 17.08], [-2.33, 1.34, 18.93], [-4.65, 2.69, 19.86], [-2.33, 1.34, 21.84], [-4.66, 2.69, 22.8], [-5.0, 0.2, 24.75], [-2.23, 1.27, 26.62], [-4.44, 2.88, 27.25], [-4.65, 5.38, 7.02], [-6.98, 6.72, 7.61], [-6.97, 4.03, 9.57], [-4.65, 5.37, 11.4], [-6.98, 6.71, 12.32], [-4.65, 5.37, 14.3], [-6.98, 6.71, 15.23], [-6.98, 4.03, 17.08], [-4.65, 5.37, 18.93], [-6.98, 6.71, 19.86], [-4.65, 5.37, 21.84], [-7.02, 6.69, 22.69], [-7.08, 4.09, 24.62], [-4.69, 5.34, 26.0], [-6.4, 7.04, 27.36], [-9.31, 5.38, 7.02], [-9.3, -5.37, 7.61], [-11.63, 4.03, 9.57], [-9.3, 5.37, 11.4], [-9.3, -5.37, 12.32], [-9.3, 5.37, 14.3], [-9.3, -5.37, 15.23], [0.0, 0.0, 17.08], [-9.3, 5.37, 18.93], [-9.3, -5.37, 19.86], [-9.3, 5.37, 21.84], [-9.28, -5.34, 22.81], [-11.28, 4.28, 24.72], [-9.01, 5.45, 26.97], [-9.25, -5.34, 27.76], [-9.31, -2.68, 7.02], [-2.33, 6.72, 7.61], [-2.32, 4.03, 9.57], [-9.3, -2.69, 11.4], [-2.33, 6.71, 12.32], [-9.3, -2.69, 14.3], [-2.33, 6.71, 15.23], [-2.33, 4.03, 17.08], [-9.3, -2.69, 18.93], [-2.33, 6.71, 19.86], [-9.3, -2.69, 21.84], [-2.29, 6.68, 22.71], [-2.2, 4.05, 24.7], [-9.78, -2.45, 27.13], [-3.15, 7.12, 27.41], [-2.33, 9.4, 7.02], [-2.33, -1.34, 7.61], [-4.65, 8.06, 9.57], [-2.33, 9.4, 11.4], [-2.33, -1.34, 12.32], [-2.33, 9.4, 14.3], [-2.33, -1.34, 15.23], [-4.65, 8.06, 17.08], [-2.33, 9.4, 18.93], [-2.33, -1.34, 19.86], [-2.33, 9.4, 21.84], [-2.33, -1.3, 22.74], [-4.67, 7.92, 24.29], [-2.38, 9.42, 26.02], [-2.34, -1.26, 25.61], [-4.75, -1.81, 39.05], [-8.22, 6.96, 39.06], [-8.2, -2.47, 39.06], [-9.38, -5.82, 39.04], [-6.28, -3.13, 37.72], [-7.84, -4.48, 36.07], [-6.67, -1.12, 36.07], [-2.01, 2.91, 36.06], [-3.19, -0.45, 36.25], [-9.39, -5.82, 34.61], [-1.57, 0.75, 33.03], [-9.91, -3.82, 33.16], [-7.36, -6.37, 33.24], [-6.27, -3.12, 33.23], [-3.25, -0.5, 31.58], [-4.61, -1.79, 29.77], [-6.14, -5.05, 30.04], [-8.3, -2.56, 30.37], [-9.44, -5.82, 30.52], [-6.46, -2.92, 29.04], [-9.4, 3.56, 39.05], [-10.55, 0.24, 39.06], [-3.55, 10.96, 39.06], [-4.73, 7.61, 39.04], [-10.93, 2.24, 37.72], [-3.19, 8.95, 36.07], [-11.32, 4.26, 36.07], [-6.67, 8.28, 36.06], [-7.84, 4.92, 36.25], [-4.74, 7.61, 34.61], [-6.22, 6.28, 32.96], [-5.03, 9.6, 32.84], [-2.81, 6.94, 33.05], [-10.9, 2.19, 33.29], [-7.82, 5.0, 31.61], [-9.63, 3.69, 30.57], [-10.41, 0.2, 29.91], [-3.39, 10.99, 28.91], [-4.73, 7.57, 29.99], [-10.5, 2.33, 28.99], [-2.42, 4.91, 39.05], [-3.57, 1.58, 39.06], [-5.87, 4.25, 39.06], [-7.05, 0.89, 39.04], [-3.96, 3.58, 37.72], [-5.51, 2.23, 36.07], [-4.35, 5.6, 36.07], [-8.99, 1.56, 36.06], [-10.16, -1.79, 36.25], [-7.06, 0.89, 34.61], [-8.68, -0.41, 33.13], [-7.33, 2.96, 33.09], [-5.1, 0.12, 33.08], [-3.99, 3.57, 33.23], [-10.25, -1.76, 31.65], [-2.49, 4.82, 29.95], [-3.51, 1.54, 30.18], [-6.19, 4.23, 29.68], [-7.03, 0.86, 30.33], [-4.14, 3.45, 29.06]], "relaxed_positions_A": [[-4.65, -2.68, 7.02], [-6.98, -1.34, 7.61], [-6.97, -4.03, 9.57], [-4.65, -2.69, 11.4], [-6.98, -1.34, 12.32], [-4.65, -2.69, 14.3], [-6.98, -1.34, 15.23], [-6.98, -4.03, 17.08], [-4.65, -2.69, 18.93], [-6.98, -1.34, 19.86], [-4.65, -2.69, 21.84], [-7.01, -1.36, 22.81], [-6.86, -4.1, 24.68], [-4.61, -2.57, 26.26], [-6.97, -1.76, 27.58], [-6.98, 1.35, 7.02], [-9.3, 2.69, 7.61], [-9.3, 0.0, 9.57], [-6.98, 1.34, 11.4], [-9.3, 2.69, 12.32], [-6.98, 1.34, 14.3], [-9.3, 2.69, 15.23], [-9.3, 0.0, 17.08], [-6.98, 1.34, 18.93], [-9.3, 2.69, 19.86], [-6.98, 1.34, 21.84], [-9.29, 2.67, 22.8], [-9.32, -0.12, 24.75], [-6.96, 1.29, 27.13], [-9.51, 2.58, 27.38], [-2.33, 1.35, 7.02], [-4.65, 2.69, 7.61], [-4.65, 0.0, 9.57], [-2.33, 1.34, 11.4], [-4.65, 2.69, 12.32], [-2.33, 1.34, 14.3], [-4.65, 2.69, 15.23], [-4.65, 0.0, 17.08], [-2.33, 1.34, 18.93], [-4.65, 2.69, 19.86], [-2.33, 1.34, 21.84], [-4.66, 2.69, 22.79], [-4.99, 0.19, 24.73], [-2.22, 1.29, 26.61], [-4.43, 2.88, 27.25], [-4.65, 5.38, 7.02], [-6.98, 6.72, 7.61], [-6.97, 4.03, 9.57], [-4.65, 5.37, 11.4], [-6.98, 6.71, 12.32], [-4.65, 5.37, 14.3], [-6.98, 6.71, 15.23], [-6.98, 4.03, 17.08], [-4.65, 5.37, 18.93], [-6.98, 6.71, 19.86], [-4.65, 5.37, 21.84], [-7.02, 6.7, 22.7], [-7.07, 4.06, 24.66], [-4.69, 5.35, 26.01], [-6.34, 7.07, 27.42], [-9.31, 5.38, 7.02], [-9.3, -5.37, 7.61], [-11.63, 4.03, 9.57], [-9.3, 5.37, 11.4], [-9.3, -5.37, 12.32], [-9.3, 5.37, 14.3], [-9.3, -5.37, 15.23], [0.0, 0.0, 17.08], [-9.3, 5.37, 18.93], [-9.3, -5.37, 19.86], [-9.3, 5.37, 21.84], [-9.27, -5.34, 22.81], [-11.28, 4.28, 24.74], [-9.01, 5.47, 26.97], [-9.27, -5.35, 27.78], [-9.31, -2.68, 7.02], [-2.33, 6.72, 7.61], [-2.32, 4.03, 9.57], [-9.3, -2.69, 11.4], [-2.33, 6.71, 12.32], [-9.3, -2.69, 14.3], [-2.33, 6.71, 15.23], [-2.33, 4.03, 17.08], [-9.3, -2.69, 18.93], [-2.33, 6.71, 19.86], [-9.3, -2.69, 21.84], [-2.29, 6.69, 22.71], [-2.2, 4.06, 24.71], [-9.73, -2.45, 27.14], [-3.06, 7.08, 27.39], [-2.33, 9.4, 7.02], [-2.33, -1.34, 7.61], [-4.65, 8.06, 9.57], [-2.33, 9.4, 11.4], [-2.33, -1.34, 12.32], [-2.33, 9.4, 14.3], [-2.33, -1.34, 15.23], [-4.65, 8.06, 17.08], [-2.33, 9.4, 18.93], [-2.33, -1.34, 19.86], [-2.33, 9.4, 21.84], [-2.33, -1.31, 22.73], [-4.67, 7.92, 24.32], [-2.39, 9.42, 26.01], [-2.34, -1.25, 25.62], [-4.75, -1.82, 39.07], [-8.22, 6.95, 39.07], [-8.2, -2.48, 39.08], [-9.38, -5.83, 39.06], [-6.28, -3.14, 37.74], [-7.84, -4.49, 36.08], [-6.67, -1.13, 36.08], [-2.01, 2.9, 36.08], [-3.19, -0.46, 36.26], [-9.39, -5.83, 34.63], [-1.58, 0.76, 33.05], [-9.9, -3.82, 33.18], [-7.37, -6.38, 33.25], [-6.26, -3.13, 33.22], [-3.26, -0.5, 31.66], [-4.63, -1.86, 29.91], [-6.16, -5.07, 30.03], [-8.33, -2.57, 30.36], [-9.46, -5.82, 30.54], [-6.47, -2.93, 29.08], [-9.4, 3.55, 39.07], [-10.55, 0.23, 39.07], [-3.55, 10.95, 39.08], [-4.73, 7.6, 39.06], [-10.93, 2.23, 37.74], [-3.19, 8.94, 36.08], [-11.32, 4.24, 36.08], [-6.67, 8.27, 36.08], [-7.84, 4.91, 36.26], [-4.74, 7.6, 34.63], [-6.22, 6.26, 32.95], [-5.02, 9.6, 32.91], [-2.82, 6.92, 33.06], [-10.9, 2.19, 33.3], [-7.83, 4.98, 31.64], [-9.67, 3.7, 30.58], [-10.42, 0.21, 29.95], [-3.42, 10.94, 28.88], [-4.71, 7.56, 30.01], [-10.51, 2.33, 29.0], [-2.42, 4.9, 39.07], [-3.57, 1.57, 39.07], [-5.87, 4.24, 39.08], [-7.05, 0.88, 39.06], [-3.96, 3.57, 37.74], [-5.51, 2.22, 36.08], [-4.35, 5.59, 36.08], [-8.99, 1.55, 36.08], [-10.16, -1.8, 36.26], [-7.06, 0.88, 34.63], [-8.67, -0.43, 33.14], [-7.34, 2.94, 33.09], [-5.1, 0.14, 33.11], [-3.97, 3.55, 33.24], [-10.24, -1.77, 31.7], [-2.52, 4.79, 29.98], [-3.51, 1.51, 30.19], [-6.2, 4.2, 29.67], [-7.03, 0.81, 30.23], [-4.15, 3.41, 29.07]], "largest_force_eV_per_A": 0.052}, "notes_on_the_results": {"warnings": ["Sr₃SnO has few states at its Fermi level, which its faces, strain or doping can therefore move, and it's calculated without spin–orbit coupling. On this k-mesh its slab shows a gap of 0.13 eV, within which that level is unsure, and the standard errors allow half of it.", "The joined cell has rearranged, moving an atom of Mg in CaMg₂Sb₂ by 1.8 Å and an atom of Sr in Sr₃SnO by 1.3 Å, and another search could end elsewhere.", "The crystals have begun to react or mix, and the values include that. These atoms have lost at least half of their shortest bonds to their own crystal, and are bonded to the other: 1 Sr of Sr₃SnO (from O to Sb)."]}, "run_times": ["structure search with the learned potential PET-MAD and D3 (165 atoms): 318 s on 16 vCPUs (AMD EPYC).", "r²SCAN+rVV10 potentials and edges of a bulk crystal in our DFT code (5 atoms): 6 s on 16 vCPUs (Intel Xeon).", "HSE06 band edges of a bulk crystal in our DFT code (5 atoms): 7 s on 16 vCPUs (AMD EPYC).", "r²SCAN+rVV10 relaxation of a slab in our DFT code, 3 runs (105 to 165 atoms): 128 to 955 s each on 16 vCPUs (Intel Xeon).", "r²SCAN+rVV10 single point of a slab in our DFT code, 2 runs (165 atoms): 581 to 791 s each on 60 vCPUs (Intel Xeon).", "r²SCAN+rVV10 single point of a slab in our DFT code (105 atoms): 393 s on 16 vCPUs (Intel Xeon).", "r²SCAN+rVV10 relaxation of a slab in our DFT code, 2 runs (60 atoms): 222 to 323 s each on 16 vCPUs (Intel Xeon).", "r²SCAN+rVV10 single point of a slab in our DFT code, 2 runs (60 atoms): 441 to 536 s each on 16 vCPUs (Intel Xeon)."]}